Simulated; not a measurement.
{"material": "P-3m1 SnS₂(0001) on P6₃mc GaN(0001)A", "family": "junctions of semiconductors and insulators", "design": {"substrate": "GaN", "film": "SnS2", "fit": 1}, "method": "One abrupt interface between two stoichiometric slabs in vacuum, at 0 K, with the film strained to the substrate. Indices are on the axes of each space group's standard setting. Each crystal was relaxed beforehand in r²SCAN+rVV10 in VASP. The learned potential PET-MAD ranked its faces and endings, and with D3 chose the arrangement, and but for magnetic metals and some other magnets set the film's thinning and inner displacements and each slab's far face, which DFT holds as they are. r²SCAN+rVV10 in our DFT code (PAW, 480 eV, dipole correction) relaxed up to 6 Å on each side of the interface, and the same atoms of each slab alone, for up to three pairs of endings. The values are those of the pair with the highest work of separation less the cost of its two cuts, which is the potential's less what the bare slabs gain in DFT. Band edges are those of the unstrained bulk crystals in HSE06, plus any spin–orbit shift from r²SCAN in VASP, lined up by the atoms' potentials in each slab's middle, and followed to the interface along any field there.", "check_against_measurements": {"summary": "The valence offsets were compared with published measurements on 103 pairs, whatever face was measured, and the conduction offsets on 40, many of them derived from measured gaps. They were 0.91 and 0.93 eV off (root mean square). Half of the valence offsets were within 0.38 eV, but 19 missed by over 1 eV, and the worst by 3.9 eV. Sorted afterwards, those with a face that is said to be made neutral by a partly filled plane, or with a warning of a field, did no better than predicting no change, and those with a gap of over 6 eV were about 1.2 eV off. The work and the dipole are unchecked. About a fifth of the library was added after this comparison: most of its magnets, ordered alloys and semimetals, every crystal of over 24 atoms, and those with Pr, Nd or a noble gas.", "properties": {"valence offset": {"bar": "missed, with a mean error in a change of 0.92 eV, against a bar of 0.35 and 1.76 for predicting no change", "least_change_taken_as_resolved": "0.95 eV"}, "conduction offset": {"bar": "missed, with a mean error in a change of 0.70 eV, against a bar of 0.35 and 1.42 for predicting no change", "least_change_taken_as_resolved": "0.95 eV"}}}, "warnings": ["Nothing tests how far the two crystals would react in time, or whether this interface could be grown. Other faces, endings or oxygen contents can give very different values."], "caution": "Some of these results are doubtful; see the notes after them.", "substrate": {"formula": "GaN", "space_group": "P6_3mc", "lattice_lengths_A": [3.182, 3.182, 5.183], "face": "(0001)A", "cells_in_the_ending": 4, "outer_planes_before_relaxing": "N, Ga₄ at 2.0 Å, N₄ at 2.6 Å", "on_the_relaxed_bare_face": "each element's outermost atom lies at a depth of 0.0 Å for N and 1.1 Å for Ga", "hse06_gap_eV": 3.2, "r2scan_rvv10_gap_without_spin_orbit_coupling_eV": 2.32, "spin_orbit_coupling_included": true, "bare_ionisation_energy_eV": 7.56, "bare_electron_affinity_eV": 4.36}, "film": {"formula": "SnS2", "space_group": "P-3m1", "lattice_lengths_A": [3.664, 3.664, 5.928], "face": "(0001)", "cells_in_the_ending": 1, "outer_planes_before_relaxing": "S, Sn at 1.5 Å, S at 2.9 Å", "on_the_relaxed_bare_face": "each element's outermost atom lies at a depth of 0.0 Å for S and 1.5 Å for Sn", "note": "The lattice lengths are the unstrained crystal's, and the bare levels the strained film's.", "hse06_gap_eV": 2.28, "r2scan_rvv10_gap_without_spin_orbit_coupling_eV": 1.69, "spin_orbit_coupling_included": true, "bare_ionisation_energy_eV": 7.32, "bare_electron_affinity_eV": 5.03}, "fit": "3 cells of SnS₂(0001) on 4 of GaN(0001)A, with [01-10] along [11-20], in 35.1 Å² and 108 atoms; the film is strained by +0.3% and +0.3% in the plane and −0.1% along its normal", "values": {"valence_offset_eV": 0.66, "conduction_offset_eV": -0.25, "work_of_separation_J_per_m2": 1.26, "shortest_distance_across_A": 1.66, "interface_dipole_eV": 0.42, "alignment": "straddling (type I), with the lower conduction edge in SnS₂ and the higher valence edge in SnS₂"}, "standard_errors": {"valence_offset_eV": 0.13, "conduction_offset_eV": 0.13, "interface_dipole_eV": 0.13}, "definitions": {"valence_offset_eV": "The film's valence edge less the substrate's.", "conduction_offset_eV": "The film's conduction edge less the substrate's.", "work_of_separation_J_per_m2": "The energy to part the interface into two relaxed slabs, with the film still strained.", "shortest_distance_across_A": "The shortest distance between an atom of the substrate and one of the film.", "interface_dipole_eV": "How far joining raises the film's levels against the substrate's, from where a common vacuum level puts them.", "standard_errors": "Rough allowances for tied endings, a field in a slab, charge in r²SCAN's bands or a semimetal's gap on the k-mesh. They aren't statistical, and leave out the method's own error."}, "search": ["the learned potential PET-MAD, with D3's dispersion, relaxed 32 placings of 2 pairs of endings, and has a work of separation of 1.45 J/m² for this one", "GaN(0001)A is made neutral by a partly filled outer plane, and ends, before relaxing and in 4 cells of its face, in N, Ga₄ at 2.0 Å, N₄ at 2.6 Å", "SnS₂ ends, before relaxing and in one cell of its face, in S, Sn at 1.5 Å, S at 2.9 Å"], "other_endings": ["in the same DFT with GaN ending in Ga₃, N₄ at 0.6 Å, Ga₄ at 2.6 Å, which ranks 0.98 J/m² behind: valence offset −0.64 eV, conduction offset −1.56 eV, dipole +1.06 eV and work of separation 0.62 J/m², with a bare ionisation energy of 5.61 eV for GaN and S–Ga nearest across (its joined cell's furthest atom, of Ga, moved 0.20 Å; less sure, for a field in a slab, next to no gap in the joined cell and states deep in a bare slab's gap)"], "bonding": "shortest distance across 1.66 Å (S–N, the film's atom first); contacts within 1.17 times their covalent radii and 0.7 Å of both atoms' shortest: S–N 2.9 per nm² at 1.66 Å, Sn–N 2.9 per nm² at 2.07 Å, S–Ga 5.7 per nm² at 2.30–2.34 Å", "structure": {"cell_A": [[6.365, 0.0, 0.0], [-3.182, 5.512, 0.0], [0.0, 0.0, 57.6]], "symbols": "N N N Ga Ga Ga Ga N N N N Ga Ga Ga Ga N N N N Ga Ga Ga Ga N N N N Ga Ga Ga Ga N N N N Ga Ga Ga Ga N N N N Ga Ga Ga Ga N N N N Ga Ga Ga Ga N N N N Ga Ga Ga Ga N N N N Ga Ga Ga Ga N S Sn S S Sn S S Sn S S Sn S S Sn S S Sn S S Sn S S Sn S S Sn S S Sn S S Sn S S Sn S", "substrate_atoms": 72, "positions_from_the_learned_potential_A": [[3.21, 3.69, 6.7], [1.59, 0.89, 6.7], [-0.03, 3.69, 6.7], [1.59, 4.34, 7.31], [2.97, 1.96, 7.3], [-1.59, 4.59, 7.24], [0.22, 1.96, 7.31], [1.59, 4.61, 9.24], [3.2, 1.83, 9.24], [-1.59, 4.59, 9.26], [-0.01, 1.83, 9.24], [4.77, 0.92, 9.87], [3.21, 3.69, 9.87], [1.59, 0.89, 9.87], [-0.02, 3.69, 9.87], [4.77, 0.92, 11.82], [3.18, 3.67, 11.82], [1.59, 0.92, 11.82], [-0.0, 3.67, 11.82], [1.59, 4.59, 12.46], [3.18, 1.84, 12.46], [-1.59, 4.59, 12.46], [-0.0, 1.84, 12.46], [1.59, 4.59, 14.41], [3.18, 1.84, 14.41], [-1.59, 4.59, 14.41], [-0.0, 1.84, 14.41], [4.77, 0.92, 15.05], [3.18, 3.67, 15.05], [1.59, 0.92, 15.05], [-0.0, 3.67, 15.05], [4.77, 0.92, 17.0], [3.18, 3.67, 17.0], [1.59, 0.92, 17.0], [-0.0, 3.67, 17.0], [1.59, 4.59, 17.64], [3.18, 1.84, 17.64], [-1.59, 4.59, 17.64], [-0.0, 1.84, 17.64], [1.59, 4.59, 19.6], [3.18, 1.84, 19.6], [-1.59, 4.59, 19.6], [-0.0, 1.84, 19.6], [4.77, 0.92, 20.23], [3.18, 3.67, 20.23], [1.59, 0.92, 20.23], [-0.0, 3.67, 20.23], [4.77, 0.92, 22.19], [3.18, 3.67, 22.19], [1.59, 0.92, 22.19], [-0.0, 3.67, 22.19], [1.59, 4.59, 22.83], [3.18, 1.84, 22.83], [-1.59, 4.59, 22.83], [-0.0, 1.84, 22.83], [1.61, 4.6, 24.79], [3.17, 1.82, 24.8], [-1.59, 4.59, 24.8], [-0.01, 1.84, 24.8], [4.77, 0.93, 25.4], [3.18, 3.66, 25.38], [1.57, 0.91, 25.4], [0.02, 3.68, 25.37], [4.76, 0.94, 27.39], [3.19, 3.64, 27.39], [1.53, 0.9, 27.4], [0.05, 3.7, 27.34], [1.63, 4.62, 27.94], [3.15, 1.8, 27.96], [-1.57, 4.57, 27.9], [-0.02, 1.88, 28.02], [-0.26, 2.39, 29.87], [4.53, 1.47, 50.9], [0.29, 1.47, 49.44], [2.41, 5.15, 47.98], [4.53, 1.47, 44.99], [0.29, 1.47, 43.53], [2.41, 5.14, 42.07], [4.53, 1.47, 39.06], [0.29, 1.47, 37.6], [2.41, 5.14, 36.14], [4.69, 1.47, 33.22], [0.35, 1.37, 31.6], [2.28, 4.9, 30.24], [1.35, 3.31, 50.9], [3.47, 3.31, 49.44], [2.41, 1.47, 47.98], [1.35, 3.3, 44.99], [3.47, 3.3, 43.53], [2.41, 1.47, 42.07], [1.35, 3.3, 39.06], [3.47, 3.3, 37.6], [2.41, 1.47, 36.14], [1.28, 3.17, 33.22], [3.44, 3.27, 31.94], [2.7, 1.47, 30.26], [-1.84, 5.15, 50.9], [0.29, 5.15, 49.44], [-0.77, 3.31, 47.98], [-1.84, 5.14, 44.99], [0.29, 5.14, 43.53], [-0.77, 3.3, 42.07], [-1.84, 5.14, 39.06], [0.29, 5.14, 37.6], [-0.77, 3.3, 36.14], [-1.86, 5.2, 33.27], [0.35, 5.16, 31.94], [-1.05, 3.78, 30.18]], "relaxed_positions_A": [[3.21, 3.69, 6.7], [1.59, 0.89, 6.7], [-0.03, 3.69, 6.7], [1.59, 4.34, 7.31], [2.97, 1.96, 7.3], [-1.59, 4.59, 7.24], [0.22, 1.96, 7.31], [1.59, 4.61, 9.24], [3.2, 1.83, 9.24], [-1.59, 4.59, 9.26], [-0.01, 1.83, 9.24], [4.77, 0.92, 9.87], [3.21, 3.69, 9.87], [1.59, 0.89, 9.87], [-0.02, 3.69, 9.87], [4.77, 0.92, 11.82], [3.18, 3.67, 11.82], [1.59, 0.92, 11.82], [0.0, 3.67, 11.82], [1.59, 4.59, 12.46], [3.18, 1.84, 12.46], [-1.59, 4.59, 12.46], [0.0, 1.84, 12.46], [1.59, 4.59, 14.41], [3.18, 1.84, 14.41], [-1.59, 4.59, 14.41], [0.0, 1.84, 14.41], [4.77, 0.92, 15.05], [3.18, 3.67, 15.05], [1.59, 0.92, 15.05], [0.0, 3.67, 15.05], [4.77, 0.92, 17.0], [3.18, 3.67, 17.0], [1.59, 0.92, 17.0], [0.0, 3.67, 17.0], [1.59, 4.59, 17.64], [3.18, 1.84, 17.64], [-1.59, 4.59, 17.64], [0.0, 1.84, 17.64], [1.59, 4.59, 19.6], [3.18, 1.84, 19.6], [-1.59, 4.59, 19.6], [0.0, 1.84, 19.6], [4.77, 0.92, 20.23], [3.18, 3.67, 20.23], [1.59, 0.92, 20.23], [0.0, 3.67, 20.23], [4.77, 0.92, 22.19], [3.18, 3.67, 22.19], [1.59, 0.92, 22.19], [0.0, 3.67, 22.19], [1.59, 4.59, 22.83], [3.18, 1.84, 22.83], [-1.59, 4.59, 22.83], [0.0, 1.84, 22.83], [1.61, 4.61, 24.78], [3.17, 1.82, 24.79], [-1.59, 4.59, 24.79], [-0.0, 1.84, 24.78], [4.77, 0.93, 25.42], [3.18, 3.66, 25.4], [1.57, 0.91, 25.42], [0.02, 3.68, 25.39], [4.77, 0.96, 27.38], [3.19, 3.64, 27.36], [1.54, 0.89, 27.4], [0.06, 3.71, 27.33], [1.64, 4.63, 28.0], [3.14, 1.81, 28.01], [-1.57, 4.55, 27.95], [-0.01, 1.88, 28.06], [-0.15, 2.47, 29.88], [4.59, 1.49, 51.11], [0.35, 1.49, 49.65], [2.47, 5.16, 48.19], [4.59, 1.48, 45.2], [0.35, 1.48, 43.74], [2.47, 5.16, 42.27], [4.59, 1.48, 39.27], [0.35, 1.48, 37.81], [2.47, 5.16, 36.35], [4.83, 1.89, 33.2], [0.36, 1.5, 31.64], [2.28, 5.02, 30.21], [1.41, 3.33, 51.11], [3.53, 3.33, 49.65], [2.47, 1.49, 48.19], [1.41, 3.32, 45.2], [3.53, 3.32, 43.74], [2.47, 1.48, 42.27], [1.41, 3.32, 39.27], [3.53, 3.32, 37.81], [2.47, 1.48, 36.35], [1.51, 3.02, 33.24], [3.44, 3.35, 31.75], [2.75, 1.46, 30.25], [-1.77, 5.16, 51.11], [0.35, 5.16, 49.65], [-0.71, 3.33, 48.19], [-1.78, 5.16, 45.2], [0.35, 5.16, 43.74], [-0.71, 3.32, 42.27], [-1.78, 5.16, 39.27], [0.35, 5.16, 37.81], [-0.71, 3.32, 36.35], [-2.17, 5.23, 33.2], [0.38, 5.23, 32.26], [-0.99, 3.88, 30.14]], "largest_force_eV_per_A": 0.03}, "notes_on_the_results": {"warnings": ["The slab of GaN carries a field, by which its levels are put 0.90 eV lower at the interface than in its middle. The values are less sure for that.", "Alone, the slab of GaN has states deep in its gap, as a face that isn't fully reconstructed does. Its bare levels, the dipole and the work may therefore be far from a real surface's, and so may the line-up where the crystals hardly bond.", "The joined cell has next to no gap in r²SCAN, so the offsets depend on how the states there are filled.", "Alone, the slab of GaN has rearranged, moving an atom of N by 2.0 Å. Its bare levels are that slab's, and the work is measured against it."]}, "run_times": ["structure search with the learned potential PET-MAD and D3 (108 atoms): 305 s on 16 vCPUs (AMD EPYC).", "r²SCAN+rVV10 potentials and edges of a bulk crystal in our DFT code, 2 runs (3 to 4 atoms): 4 to 6 s each on 16 vCPUs (AMD EPYC, Intel Xeon).", "HSE06 band edges of a bulk crystal in our DFT code, 2 runs (3 to 4 atoms): 7 to 9 s each on 16 vCPUs (Intel Xeon).", "r²SCAN+rVV10 relaxation of a slab in our DFT code, 5 runs (36 to 108 atoms): 37 to 1,995 s each on 16 vCPUs (AMD EPYC, Intel Xeon).", "r²SCAN+rVV10 single point of a slab in our DFT code, 5 runs (36 to 108 atoms): 17 to 160 s each on 16 vCPUs (AMD EPYC, Intel Xeon)."]}